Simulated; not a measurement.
{"series": "O replaced by S (3/2 for each (1×1) cell), on bare (001) faces of the class: oxide", "what_changes": "the material, and with it the slab's cell and thickness", "about": "These values are gathered from the members' own records, and the series may have further members that aren't given here. A pair of members is compared in the methods that have both. The methods disagree on it if two put it in opposite orders, each by more than any stated margin, and it's otherwise too close to tell if one is within that margin. Signs are counted likewise. A percentage is null where the mean size is within the margin. Agreement between methods doesn't show that they're right.", "quantities": [{"quantity": "the mean energy of O(surface) + H₂S(g) → S(surface) + H₂O(g), in eV", "methods_and_checks": [{"for": ["a rearranged form of bare monoclinic HfO₂(001), at 5.7 per nm²", "a rearranged form of bare monoclinic ZrO₂(001), at 5.6 per nm²"], "about": "r²SCAN+rVV10, on the lowest structures that a search on learned potentials and DFT's relaxations found. A mean or a change counts from the starting surface. RPBE, rev-vdW-DF2 and HSE06 are single points on the r²SCAN+rVV10 structures and lattice, and of those only rev-vdW-DF2 has dispersion. The cell keeps the untreated lattice, so a modified layer can be strained. Energies have no zero-point, thermal or spin–orbit terms, and none is a barrier. These values haven't been checked against measurements. The starting surface is a rearranged form, which a search with nothing added found below the surface as it was first made."}, {"for": ["bare monoclinic WO₃(001), at 2.8 per nm²"], "about": "r²SCAN+rVV10, on the lowest structures that a search on learned potentials and DFT's relaxations found. A mean or a change counts from the starting surface. RPBE, rev-vdW-DF2 and HSE06 are single points on the r²SCAN+rVV10 structures and lattice, and of those only rev-vdW-DF2 has dispersion. The cell keeps the untreated lattice, so a modified layer can be strained. Energies have no zero-point, thermal or spin–orbit terms, and none is a barrier. These values haven't been checked against measurements."}], "members": [{"member": "a rearranged form of bare monoclinic HfO₂(001), at 5.7 per nm²", "note": "Back bonds broken in the cell, besides those of the atoms that were exchanged: 2. Added atoms that lie beneath a neighbour: 0. New bonds among the surface's own atoms: 1 Hf–O. These changes count from the rearranged start. Of the back bonds of the surface as it was first made it breaks fewer (none), so some may only undo that rearrangement.", "r²SCAN+rVV10": -0.07, "RPBE": 0.11, "rev-vdW-DF2": -0.02, "HSE06": -0.04}, {"member": "a rearranged form of bare monoclinic ZrO₂(001), at 5.6 per nm²", "note": "Back bonds broken in the cell, besides those of the atoms that were exchanged: 2. Added atoms that lie beneath a neighbour: 0. New bonds among the surface's own atoms: 3 Zr–O. These changes count from the rearranged start. Of the back bonds of the surface as it was first made it breaks fewer (none), so some may only undo that rearrangement.", "r²SCAN+rVV10": -0.09, "RPBE": 0.14, "rev-vdW-DF2": -0.02, "HSE06": -0.02}, {"member": "bare monoclinic WO₃(001), at 2.8 per nm²", "note": "The added atoms lie on the surface, and break none of its back bonds.", "r²SCAN+rVV10": 0.12, "RPBE": 0.2, "rev-vdW-DF2": 0.09, "HSE06": 0.13}], "agreement": {"margin": 0.03, "all methods": {"on_each_member's_sign": {"agree": 1, "disagree": 2}, "on_each_pair's_order": {"agree": 2, "disagree": 0, "too_close_to_tell": 1}}, "RPBE against r²SCAN+rVV10": {"on_each_member's_sign": {"agree": 1, "disagree": 2}, "on_each_pair's_order": {"agree": 2, "disagree": 0, "too_close_to_tell": 1}, "mean_difference": 0.163, "mean_absolute_difference_as_percent_of_the_mean_size": 175.0, "mean_absolute_difference_in_changes_between_members_as_percent_of_their_mean_size": 71.4}, "rev-vdW-DF2 against r²SCAN+rVV10": {"on_each_member's_sign": {"agree": 1, "disagree": 0, "too_close_to_tell": 2}, "on_each_pair's_order": {"agree": 2, "disagree": 0, "too_close_to_tell": 1}, "mean_difference": 0.03, "mean_absolute_difference_as_percent_of_the_mean_size": 53.6, "mean_absolute_difference_in_changes_between_members_as_percent_of_their_mean_size": 47.6}, "HSE06 against r²SCAN+rVV10": {"on_each_member's_sign": {"agree": 2, "disagree": 0, "too_close_to_tell": 1}, "on_each_pair's_order": {"agree": 2, "disagree": 0, "too_close_to_tell": 1}, "mean_difference": 0.0367, "mean_absolute_difference_as_percent_of_the_mean_size": 39.3, "mean_absolute_difference_in_changes_between_members_as_percent_of_their_mean_size": 28.6}}}, {"quantity": "the rise of the vacuum level over the slab's inside, in eV", "methods_and_checks": [{"for": ["a rearranged form of bare monoclinic HfO₂(001), at 5.7 per nm²", "a rearranged form of bare monoclinic ZrO₂(001), at 5.6 per nm²"], "about": "r²SCAN+rVV10, on the lowest structures that a search on learned potentials and DFT's relaxations found. A mean or a change counts from the starting surface. RPBE, rev-vdW-DF2 and HSE06 are single points on the r²SCAN+rVV10 structures and lattice, and of those only rev-vdW-DF2 has dispersion. The cell keeps the untreated lattice, so a modified layer can be strained. Energies have no zero-point, thermal or spin–orbit terms, and none is a barrier. These values haven't been checked against measurements. The starting surface is a rearranged form, which a search with nothing added found below the surface as it was first made. A rebuilt layer's shift of levels depends on the structure that its search ended in, which all the methods share. In 76 such layers a second search moved it by a mean 22% (0.24 eV) in r²SCAN+rVV10, and by up to 2 eV, with a change of sign. It moved 78 plain overlayers' shifts by a mean 4%, and seven of those by 0.05 to 0.5 eV."}, {"for": ["bare monoclinic WO₃(001), at 2.8 per nm²"], "about": "r²SCAN+rVV10, on the lowest structures that a search on learned potentials and DFT's relaxations found. A mean or a change counts from the starting surface. RPBE, rev-vdW-DF2 and HSE06 are single points on the r²SCAN+rVV10 structures and lattice, and of those only rev-vdW-DF2 has dispersion. The cell keeps the untreated lattice, so a modified layer can be strained. Energies have no zero-point, thermal or spin–orbit terms, and none is a barrier. These values haven't been checked against measurements."}], "members": [{"member": "a rearranged form of bare monoclinic HfO₂(001), at 5.7 per nm²", "r²SCAN+rVV10": 0.88, "RPBE": 0.88, "rev-vdW-DF2": 0.76, "HSE06": 0.88}, {"member": "a rearranged form of bare monoclinic ZrO₂(001), at 5.6 per nm²", "r²SCAN+rVV10": 0.93, "RPBE": 0.91, "rev-vdW-DF2": 0.8, "HSE06": 0.92}, {"member": "bare monoclinic WO₃(001), at 2.8 per nm²", "r²SCAN+rVV10": -0.62, "RPBE": -0.54, "rev-vdW-DF2": -0.65, "HSE06": -0.71}], "agreement": {"margin": 0.03, "all methods": {"on_each_member's_sign": {"agree": 3, "disagree": 0}, "on_each_pair's_order": {"agree": 2, "disagree": 0, "too_close_to_tell": 1}}, "RPBE against r²SCAN+rVV10": {"on_each_member's_sign": {"agree": 3, "disagree": 0}, "on_each_pair's_order": {"agree": 2, "disagree": 0, "too_close_to_tell": 1}, "mean_difference": 0.02, "mean_absolute_difference_as_percent_of_the_mean_size": 4.1, "mean_absolute_difference_in_changes_between_members_as_percent_of_their_mean_size": 6.5}, "rev-vdW-DF2 against r²SCAN+rVV10": {"on_each_member's_sign": {"agree": 3, "disagree": 0}, "on_each_pair's_order": {"agree": 3, "disagree": 0}, "mean_difference": -0.0933, "mean_absolute_difference_as_percent_of_the_mean_size": 11.5, "mean_absolute_difference_in_changes_between_members_as_percent_of_their_mean_size": 6.5}, "HSE06 against r²SCAN+rVV10": {"on_each_member's_sign": {"agree": 3, "disagree": 0}, "on_each_pair's_order": {"agree": 3, "disagree": 0}, "mean_difference": -0.0333, "mean_absolute_difference_as_percent_of_the_mean_size": 4.1, "mean_absolute_difference_in_changes_between_members_as_percent_of_their_mean_size": 5.8}}}]}